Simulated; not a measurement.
{"material": "amorphous As₅₃Te₂₉.₆Se₁₇.₄", "family": "chalcogenide glasses", "design": {"Ge": 0, "As": 53, "Sb": 0, "Si": 0, "Ga": 0, "chalcogens": {"Te": 63, "Se": 37}}, "nominal_atomic_percent": {"As": 53, "Te": 29.61, "Se": 17.39}, "method": "One small cell of this glass, which a learned potential quenched from the melt. r²SCAN-D3 in the DFT code relaxed the atoms without spin, in a cell whose volume the potential had set, and HSE06 was run on the result. A gap lies between a cell's highest filled and lowest empty levels at Γ. The gap without tail states leaves about four orbitals per hundred atoms out of each band. The formation energy is from the elements' crystals, with no correction. The quench is many orders of magnitude faster than any real melt's, and the glass has no hydrogen or pores, so a deposited film may be denser or lighter. This composition may crystallise or unmix when it is really melted. In tests r²SCAN-D3 lowered the potential's resting cells by 20 to 75 meV/atom, so the potential's structures are approximate.", "check_against_measurements": "None of these values has been checked against measurements.", "atoms_in_the_cell": {"As": 42, "Se": 13, "Te": 24}, "shows_crystalline_order": false, "formation_energy_ev_per_atom": 0.08, "r2scan_gap_ev": 0.952, "r2scan_gap_without_tail_states_ev": 1.284, "hse06_gap_ev": 1.324, "hse06_gap_without_tail_states_ev": 1.681, "relaxation": {"converged": true, "steps": 19, "energy_change_ev": -2.053, "largest_force_left_ev_per_angstrom": 0.055}, "structure_from_the_learned_potential": {"cubic_cell_side_angstrom": 13.463, "positions_angstrom": {"As": [[2.524, 3.74, 11.633], [12.573, 8.849, 5.491], [10.176, 11.006, 11.664], [10.705, 9.465, 7.071], [8.284, 3.956, 4.583], [6.246, 11.116, 10.238], [0.6, 2.502, 0.565], [10.418, 1.83, 12.811], [7.664, 3.851, 7.023], [10.214, 2.485, 5.08], [11.168, 4.042, 11.968], [12.502, 10.22, 12.153], [9.918, 10.523, 0.622], [5.667, 4.136, 10.08], [3.474, 3.145, 9.407], [3.105, 10.446, 1.555], [0.907, 12.595, 5.594], [8.29, 2.224, 0.775], [1.91, 3.768, 2.305], [11.182, 3.043, 2.858], [8.874, 0.445, 4.579], [5.837, 9.118, 6.846], [2.263, 12.802, 1.678], [8.636, 8.435, 0.822], [1.492, 1.911, 3.931], [5.637, 6.194, 8.695], [10.001, 7.365, 12.544], [7.995, 8.191, 4.469], [6.987, 11.292, 6.651], [4.321, 1.851, 0.256], [9.094, 8.913, 10.836], [4.596, 5.015, 12.158], [12.964, 1.324, 2.508], [11.774, 8.167, 9.01], [9.986, 13.394, 2.437], [2.015, 7.092, 1.726], [3.764, 13.15, 7.881], [4.87, 7.171, 3.914], [2.133, 12.935, 12.643], [11.917, 12.987, 5.578], [1.612, 5.809, 10.59], [4.542, 1.623, 6.601]], "Se": [[4.231, 12.918, 5.541], [8.164, 11.071, 8.763], [12.76, 4.526, 0.254], [5.564, 4.962, 6.616], [3.542, 7.049, 11.409], [4.292, 3.54, 1.99], [6.518, 1.89, 12.602], [1.055, 9.299, 2.044], [4.585, 13.443, 1.775], [2.501, 5.132, 8.46], [8.595, 10.484, 5.007], [6.866, 9.275, 11.693], [11.193, 11.805, 7.564]], "Te": [[9.042, 1.343, 10.647], [8.04, 4.79, 1.238], [8.323, 6.509, 8.91], [13.17, 6.897, 7.196], [4.303, 9.896, 8.82], [2.364, 6.462, 4.279], [11.217, 1.298, 8.903], [4.518, 9.692, 4.626], [12.499, 4.983, 4.071], [9.358, 6.736, 6.232], [10.058, 7.651, 2.899], [0.188, 9.786, 9.819], [12.834, 3.217, 10.077], [6.88, 1.9, 3.65], [8.118, 5.609, 12.014], [3.005, 10.489, 12.365], [1.21, 0.306, 7.939], [11.625, 11.498, 3.433], [1.191, 10.106, 6.436], [6.973, 1.37, 7.606], [12.997, 12.785, 12.456], [7.992, 12.109, 1.298], [4.631, 7.541, 1.346], [0.327, 3.249, 5.837]]}}, "structure_relaxed_by_dft": {"cubic_cell_side_angstrom": 13.463, "positions_angstrom": {"As": [[2.617, 3.539, 11.691], [12.746, 8.974, 5.667], [10.212, 11.002, 11.951], [10.911, 9.326, 7.355], [8.147, 3.926, 4.582], [5.994, 11.059, 10.06], [0.638, 2.273, 0.662], [10.352, 1.988, 12.474], [7.597, 3.702, 7.011], [10.267, 2.731, 5.057], [11.122, 4.284, 11.884], [12.592, 10.213, 12.262], [9.913, 10.425, 0.867], [5.797, 4.007, 9.995], [3.62, 2.888, 9.5], [3.057, 10.278, 1.625], [0.711, 12.928, 5.632], [8.335, 2.185, 0.612], [1.964, 3.748, 2.22], [11.244, 3.491, 2.897], [9.137, 0.569, 4.519], [5.765, 8.914, 6.635], [2.294, 12.693, 1.743], [8.525, 8.394, 0.975], [1.409, 2.11, 4.012], [5.292, 5.969, 8.601], [9.807, 7.421, 12.555], [8.333, 7.676, 4.715], [7.017, 10.997, 6.378], [4.36, 1.599, 0.45], [9.188, 9.07, 10.824], [4.764, 4.859, 12.118], [12.834, 1.631, 2.728], [12.361, 8.5, 9.273], [10.228, 13.461, 2.369], [1.665, 6.969, 2.117], [3.68, 0.238, 7.841], [4.996, 7.21, 3.697], [2.117, 12.742, 12.747], [11.713, 12.998, 5.689], [1.687, 5.593, 10.618], [4.662, 1.541, 6.018]], "Se": [[3.992, 12.727, 5.622], [7.923, 11.266, 8.649], [13.029, 4.331, 13.43], [5.487, 4.764, 6.53], [3.599, 6.876, 11.37], [4.365, 3.457, 1.986], [6.367, 1.872, 12.625], [1.0, 9.311, 2.374], [4.72, 13.081, 1.764], [2.476, 4.729, 8.452], [8.829, 10.013, 5.071], [6.909, 9.383, 11.593], [10.895, 11.765, 7.577]], "Te": [[8.97, 1.346, 10.394], [8.138, 4.739, 1.068], [7.856, 6.974, 8.697], [0.378, 7.3, 7.432], [4.232, 9.795, 8.55], [2.649, 6.222, 4.467], [11.298, 1.325, 8.956], [4.704, 9.73, 4.316], [12.52, 5.355, 4.227], [9.645, 6.282, 6.627], [10.185, 7.495, 2.881], [0.114, 10.707, 9.856], [11.81, 4.056, 9.341], [6.958, 1.784, 3.557], [8.122, 5.516, 11.819], [2.764, 10.212, 12.438], [1.107, 0.854, 7.837], [11.745, 11.583, 3.486], [1.204, 10.488, 6.547], [6.928, 1.176, 7.32], [12.953, 12.715, 12.928], [8.093, 12.125, 1.539], [4.146, 7.325, 1.206], [0.321, 3.481, 5.946]]}}, "run_times": ["a learned potential's quench at 0.5 K/ps in LAMMPS, 4 melts to a run, 4 runs (400 atoms): 6,664 to 7,097 s each on 4 vCPUs (AMD EPYC).", "a learned potential's quench of 6 small cells in LAMMPS (80 atoms): 244 s on 4 vCPUs (AMD EPYC).", "r²SCAN-D3 relaxation, 6 runs (79 to 80 atoms): 168 to 362 s each on 16 vCPUs (AMD EPYC).", "r²SCAN-D3 single point, 6 runs (79 to 80 atoms): 10 to 21 s each on 16 vCPUs (AMD EPYC, Intel Xeon).", "HSE06 single point, 6 runs (79 to 80 atoms): 39 to 60 s each on 16 vCPUs (AMD EPYC, Intel Xeon)."]}